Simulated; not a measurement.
{"series": "Single impacts of Kr at 50 eV on fluorinated monoclinic HfO₂(-111), with 18.3 F per nm², along the normal", "what_changes": "the aim", "about": "These values are gathered from the members' own records, and the series may have further members that aren't given here. A pair of members is compared in the methods that have both. The methods disagree on it if two put it in opposite orders, each by more than any stated margin, and it's otherwise too close to tell if one is within that margin. Signs are counted likewise. A percentage is null where the mean size is within the margin. Agreement between methods doesn't show that they're right.", "quantities": [{"quantity": "the share of its energy that the projectile takes away, in %", "methods_and_checks": ["Each value is from one trajectory of a neutral atom into a slab at rest, by Born–Oppenheimer dynamics in VASP in the functional that is named. It hasn't been checked against measurements. The periodic cells are small, which can change what leaves and the damage. Such cells were tested against much larger ones with Ar, on a learned potential. Where either cell lost an atom off its top, both lost as many in about 70%. The counts of broken bonds differed by 28% of their mean. Bonds are judged by distance."], "members": [{"member": "a point 0.1 Å from the highest Hf atom", "note": "In r²SCAN: The Kr is reflected, and keeps 4.22 eV (8.4% of its energy). Knocked off the top: F. Once relaxed, atoms of the slab that have moved by over 1 Å: 1 O and 4 F (the deepest began 1.7 Å beneath the host's top), of which 1 took a like atom's place. The furthest move is 2.60 Å. Bonds between its remaining atoms that are broken: 4 Hf–F. New ones: 5 Hf–F and 1 Hf–O (2.10 to 2.83 Å).", "r²SCAN": 8.4}, {"member": "point 1 of an evenly scattered sequence", "note": "In r²SCAN: The Kr is reflected, and keeps 3.49 eV (7.0% of its energy). Nothing else leaves within 550 fs. Once relaxed, atoms of the slab that have moved by over 1 Å: 1 F (it began 1.8 Å above the host's top). The furthest move is 1.08 Å. Bonds between its remaining atoms that are broken: 2 Hf–O and 1 Hf–F. New ones: 1 Hf–F (2.29 Å). Its own record lists a doubt.", "r²SCAN": 7.0}]}, {"quantity": "the projectile's greatest depth beneath the host's highest atom, in Å", "methods_and_checks": ["Each value is from one trajectory of a neutral atom into a slab at rest, by Born–Oppenheimer dynamics in VASP in the functional that is named. It hasn't been checked against measurements."], "members": [{"member": "a point 0.1 Å from the highest Hf atom", "r²SCAN": -1.44}, {"member": "point 1 of an evenly scattered sequence", "note": "Its own record lists a doubt.", "r²SCAN": 0.33}]}, {"quantity": "the greatest kinetic energy of any of the slab's atoms, in eV", "methods_and_checks": ["Each value is from one trajectory of a neutral atom into a slab at rest, by Born–Oppenheimer dynamics in VASP in the functional that is named. It hasn't been checked against measurements."], "members": [{"member": "a point 0.1 Å from the highest Hf atom", "r²SCAN": 19.83}, {"member": "point 1 of an evenly scattered sequence", "note": "Its own record lists a doubt.", "r²SCAN": 7.3}]}, {"quantity": "the potential energy at the step with the greatest force on the projectile, in eV", "methods_and_checks": ["Single points in VASP on structures from one r²SCAN trajectory for each member, counted from the slab at rest and the projectile far away. All the methods share those structures, and what an impact leaves is partly chance, so their agreement doesn't make a jump between members a trend. No such energy has been checked against a measurement."], "members": [{"member": "a point 0.1 Å from the highest Hf atom", "r²SCAN": 19.23, "r²SCAN+rVV10": 18.93, "PBEsol": 18.19, "RPBE": 20.25}, {"member": "point 1 of an evenly scattered sequence", "note": "Its own record lists a doubt.", "r²SCAN": 20.73, "r²SCAN+rVV10": 20.41, "PBEsol": 19.52, "RPBE": 21.92}], "agreement": {"margin": 0.2, "all methods": {"on_each_member's_sign": {"agree": 2, "disagree": 0}, "on_each_pair's_order": {"agree": 1, "disagree": 0}}, "r²SCAN+rVV10 against r²SCAN": {"on_each_member's_sign": {"agree": 2, "disagree": 0}, "on_each_pair's_order": {"agree": 1, "disagree": 0}, "mean_difference": -0.31, "mean_absolute_difference_as_percent_of_the_mean_size": 1.6, "mean_absolute_difference_in_changes_between_members_as_percent_of_their_mean_size": 1.3}, "PBEsol against r²SCAN": {"on_each_member's_sign": {"agree": 2, "disagree": 0}, "on_each_pair's_order": {"agree": 1, "disagree": 0}, "mean_difference": -1.12, "mean_absolute_difference_as_percent_of_the_mean_size": 5.6, "mean_absolute_difference_in_changes_between_members_as_percent_of_their_mean_size": 11.3}, "RPBE against r²SCAN": {"on_each_member's_sign": {"agree": 2, "disagree": 0}, "on_each_pair's_order": {"agree": 1, "disagree": 0}, "mean_difference": 1.11, "mean_absolute_difference_as_percent_of_the_mean_size": 5.5, "mean_absolute_difference_in_changes_between_members_as_percent_of_their_mean_size": 11.3}}}, {"quantity": "the lasting energy of the relaxed slab and of all that left it, in eV", "methods_and_checks": ["Single points in VASP on structures from one r²SCAN trajectory for each member, counted from the slab at rest and the projectile far away. All the methods share those structures, and what an impact leaves is partly chance, so their agreement doesn't make a jump between members a trend. No such energy has been checked against a measurement. The periodic cells are small, which can change what leaves and the damage. Such cells were tested against much larger ones with Ar, on a learned potential. Where either cell lost an atom off its top, both lost as many in about 70%. The counts of broken bonds differed by 28% of their mean. Bonds are judged by distance."], "members": [{"member": "a point 0.1 Å from the highest Hf atom", "r²SCAN": 7.93, "r²SCAN+rVV10": 8.04, "PBEsol": 8.0, "RPBE": 7.36}, {"member": "point 1 of an evenly scattered sequence", "note": "Its own record lists a doubt.", "r²SCAN": 0.34, "r²SCAN+rVV10": 0.41, "PBEsol": 0.39, "RPBE": -0.08}], "agreement": {"margin": 0.3, "all methods": {"on_each_member's_sign": {"agree": 1, "disagree": 0, "too_close_to_tell": 1}, "on_each_pair's_order": {"agree": 1, "disagree": 0}}, "r²SCAN+rVV10 against r²SCAN": {"on_each_member's_sign": {"agree": 2, "disagree": 0}, "on_each_pair's_order": {"agree": 1, "disagree": 0}, "mean_difference": 0.09, "mean_absolute_difference_as_percent_of_the_mean_size": 2.2, "mean_absolute_difference_in_changes_between_members_as_percent_of_their_mean_size": 0.5}, "PBEsol against r²SCAN": {"on_each_member's_sign": {"agree": 2, "disagree": 0}, "on_each_pair's_order": {"agree": 1, "disagree": 0}, "mean_difference": 0.06, "mean_absolute_difference_as_percent_of_the_mean_size": 1.5, "mean_absolute_difference_in_changes_between_members_as_percent_of_their_mean_size": 0.3}, "RPBE against r²SCAN": {"on_each_member's_sign": {"agree": 1, "disagree": 0, "too_close_to_tell": 1}, "on_each_pair's_order": {"agree": 1, "disagree": 0}, "mean_difference": -0.495, "mean_absolute_difference_as_percent_of_the_mean_size": 12.0, "mean_absolute_difference_in_changes_between_members_as_percent_of_their_mean_size": 2.0}}}]}